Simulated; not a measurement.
{"series": "Adsorption of HF on GaN(10-10)", "what_changes": "how the surface is ended", "about": "These values are gathered from the members' own records, and the series may have further members that aren't given here. A pair of members is compared in the methods that have both. The methods disagree on it if two put it in opposite orders, each by more than any stated margin, and it's otherwise too close to tell if one is within that margin. Signs are counted likewise. A percentage is null where the mean size is within the margin. Agreement between methods doesn't show that they're right.", "quantities": [{"quantity": "adsorption energy, in eV", "methods_and_checks": ["Plane-wave PAW DFT, with one adsorbate in a periodic slab's cell. A learned potential proposed the poses, r²SCAN+rVV10 relaxed the best, and the other functionals took its lowest structure, which they relaxed again on metals and left as it was elsewhere, so another form may be lower in them. Each value is for the lowest structure found in which the adsorbate stays whole, counted from the clean slab and the free adsorbate, and is negative for binding. A member that reacted in every start, or in effect in its lowest structure, is missing. Reactions weren't searched for and no barrier was calculated, so a member with no remark on a lower product may be only metastable too. Members can also differ in their cell, as each one's coverage shows, and unlike surfaces in their slab's thickness and in how fully they're ended."], "members": [{"member": "GaN(10-10), with one F on each top Ga and one H on each top N", "note": "1.0 per nm²; hydrogen-bonded; its class is unchecked against measurements", "r²SCAN+rVV10": -0.62, "rev-vdW-DF2": -0.5, "RPBE-D3": -0.45, "HSE06-D3": -0.53, "ωB97M-V": -0.56}, {"member": "GaN(10-10), with one NH₂ on each top Ga and one H on each top N", "note": "1.0 per nm²; hydrogen-bonded; the search also met a lower product of a reaction, at -1.16 eV in r²SCAN+rVV10; its class is unchecked against measurements", "r²SCAN+rVV10": -0.65, "rev-vdW-DF2": -0.56, "RPBE-D3": -0.55, "HSE06-D3": -0.57, "ωB97M-V": -0.52}, {"member": "GaN(10-10), with one OH on each top Ga and one H on each top N", "note": "1.0 per nm²; hydrogen-bonded; its class is unchecked against measurements", "r²SCAN+rVV10": -0.86, "rev-vdW-DF2": -0.76, "RPBE-D3": -0.64, "HSE06-D3": -0.77, "ωB97M-V": -0.73}], "agreement": {"margin": 0.05, "all methods": {"on_each_member's_sign": {"agree": 3, "disagree": 0}, "on_each_pair's_order": {"agree": 2, "disagree": 0, "too_close_to_tell": 1}}, "rev-vdW-DF2 against r²SCAN+rVV10": {"on_each_member's_sign": {"agree": 3, "disagree": 0}, "on_each_pair's_order": {"agree": 2, "disagree": 0, "too_close_to_tell": 1}, "mean_difference": 0.103, "mean_absolute_difference_as_percent_of_the_mean_size": 14.6, "mean_absolute_difference_in_changes_between_members_as_percent_of_their_mean_size": 12.5}, "RPBE-D3 against r²SCAN+rVV10": {"on_each_member's_sign": {"agree": 3, "disagree": 0}, "on_each_pair's_order": {"agree": 2, "disagree": 0, "too_close_to_tell": 1}, "mean_difference": 0.163, "mean_absolute_difference_as_percent_of_the_mean_size": 23.0, "mean_absolute_difference_in_changes_between_members_as_percent_of_their_mean_size": 50.0}, "HSE06-D3 against r²SCAN+rVV10": {"on_each_member's_sign": {"agree": 3, "disagree": 0}, "on_each_pair's_order": {"agree": 2, "disagree": 0, "too_close_to_tell": 1}, "mean_difference": 0.0867, "mean_absolute_difference_as_percent_of_the_mean_size": 12.2, "mean_absolute_difference_in_changes_between_members_as_percent_of_their_mean_size": 4.2}, "ωB97M-V against r²SCAN+rVV10": {"on_each_member's_sign": {"agree": 3, "disagree": 0}, "on_each_pair's_order": {"agree": 2, "disagree": 0, "too_close_to_tell": 1}, "mean_difference": 0.107, "mean_absolute_difference_as_percent_of_the_mean_size": 15.0, "mean_absolute_difference_in_changes_between_members_as_percent_of_their_mean_size": 29.2}}}]}